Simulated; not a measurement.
{"interface": "coincidence interface of C54 TiSi2(001) with N-terminated wurtzite AlN(000-1)", "series": ["Clean interfaces of C54 TiSi2(001) with liners and caps", "Clean interfaces of conductors with N-terminated wurtzite AlN(000-1)"], "method": "Plane-wave PAW r²SCAN in our DFT code, at 0 K, with a smooth cutoff centred on 510 eV. The cell is a superlattice of 153 atoms and 79 Å², with no vacuum. The wire, TiSi2, has its own lattice, and its partner is strained to fit. The atoms and the period were relaxed with 3×3 k-points in the plane and 0.25 eV of Gaussian smearing. The works are from single points with 5×5 k-points and 0.2 eV, extrapolated to no smearing, each with a search for lower electronic states, magnetic ones included. The superlattice's k-points are staggered along z on purpose, for which our DFT code can warn of an asymmetric mesh. A parted cell has 13 Å of vacuum and a dipole correction, and was shaken and relaxed, with the atoms at the superlattice's second interface held. No reconstruction of a bare face was searched for. r²SCAN+rVV10, PBEsol and RPBE are single points on those structures, scaled to their own volumes of TiSi2.", "search": "The learned potentials PET-MAD-XS and PET-MAD proposed forms of a slab, in three independent searches. They made 100 relaxations and 192 short anneals, over translations of one crystal and over the number of TiSi2 formula units at the interface. DFT's low forms then had 20 anneals of 20 ps on another learned potential. The orientation and the partner's termination were chosen, and not searched. The interface was kept sharp, so mixing and reaction weren't tried. The wire's termination was chosen too, and it kept its formula, though a real interface may be richer in one of its elements. r²SCAN relaxed 18 of the forms. The lowest (on the finer mesh, where several were close), or a more symmetric one within 0.03 eV of it, was closed into the superlattice, whose second interface is as cut. That was relaxed again when shaken, and with the wire's unlike atoms exchanged as the potential proposed. That led to a lower form once, and the last is given.", "known_errors": "On the same structures of nine interfaces with small repeats and no magnetic metal, two of them with compound wires, VASP's r²SCAN (with rVV10 for one), on other k-points, gave works of separation within 0.05 J/m², and within 1.4%, of our DFT code's. In 12 interfaces with elemental wires that were drawn at random, and in five on SiO2, further anneals of twice the length, from another seed, found no form over 0.05 eV lower. No conductor's thickness was tested. A real liner is often amorphous, off its formula, oxidised or mixed with the wire, and a small cell has no widely spaced misfit dislocations.", "lab_check": "This sort missed its lab check, of works of adhesion. Differences between pairs were off by 1.35 J/m², or 143% of their measured size. Ours was the weakest of the one to three interfaces that we calculated for a pair. Those are at 0 K, and their bare faces can be far more reactive than real ones, while most measurements were made hot.", "doubts": ["Some of these results are doubtful; see the notes after them."], "works": {"about": "The work of adhesion parts the two materials, and leaves a perfect face of TiSi2, for which any atoms come from or go to its bulk. Where the interface had moved the partner's atoms far, its face was also relaxed as cut, and the lower one counts. The work of separation leaves each face with the atoms that it had at the interface, in the nearest minimum, which needn't be their lowest. The last work parts the wire itself, and leaves its 9 nearest atoms in the cell on the partner, in the nearest minimum.", "work_of_adhesion_J_m2": {"r²SCAN": 3.33, "r²SCAN+rVV10": 3.71, "PBEsol": 3.53, "RPBE": 2.77}, "work_of_separation_J_m2": {"r²SCAN": 3.67, "r²SCAN+rVV10": 4.08, "PBEsol": 4.02, "RPBE": 3.11}, "work_of_parting_within_the_wire_J_m2": {"r²SCAN": 2.98, "r²SCAN+rVV10": 3.37, "PBEsol": 3.22, "RPBE": 2.54}, "with_a_thicker_partner": {"about": "The change in r²SCAN's work of adhesion, on the relaxations' mesh, when the partner's middle is repeated and both cells are relaxed again.", "changes": [{"partner_thickness_A": 20.0, "J_m2": 0.08, "percent": 2.4}, {"partner_thickness_A": 29.9, "J_m2": 0.1, "percent": 3.0}]}, "weaker_cut_by_the_works_of_separation_and_of_parting": {"within the wire": ["r²SCAN", "r²SCAN+rVV10", "PBEsol", "RPBE"]}}, "r²SCAN": {"surface_cells_of_wire_and_partner": [4, 9], "angle_between_their_shortest_lattice_vectors_deg": 0.1, "wire_strain_percent": 0, "partner_principal_strains_percent": [2.5, 1.9], "wire_thickness_A": 15.0, "partner_thickness_A": 10.2, "wire_atoms_in_a_full_layer": 12, "wire_atoms_added_at_the_interface": -3, "wires_outer_layers": [{"atoms": 9, "spacing_from_the_partners_first_layer_A": 1.87}], "pairs_across_the_interface": {"Si-Al": {"shortest_A": 2.66, "within_2.78_A": {"pairs_per_nm2": 6.4, "mean_A": 2.73}}, "Si-N": {"shortest_A": 1.81, "within_2.18_A": {"pairs_per_nm2": 7.6, "mean_A": 1.86}}, "Ti-Al": {"shortest_A": 2.98, "within_3.37_A": {"pairs_per_nm2": 11.4, "mean_A": 3.1}}, "Ti-N": {"shortest_A": 2.06, "within_2.77_A": {"pairs_per_nm2": 3.8, "mean_A": 2.1}}}, "layers": {"the wire's first layer": {"Si": {"atoms": 6, "bader_charge_e": 0.07, "range_of_heights_A": 0.23}, "Ti": {"atoms": 3, "bader_charge_e": 1.31, "range_of_heights_A": 0.03}}, "the partner's first layer": {"N": {"atoms": 9, "bader_charge_e": -2.43, "range_of_heights_A": 0.31}}, "the wire's middle": {"Si": {"atoms": 8, "bader_charge_e": -0.62}, "Ti": {"atoms": 4, "bader_charge_e": 1.25}}, "the partner's middle": {"Al": {"atoms": 18, "bader_charge_e": 2.5}, "N": {"atoms": 18, "bader_charge_e": -2.49}}}, "work_functions_of_the_bare_faces_eV": {"wire": 3.8}, "sum_of_the_sizes_of_the_atoms_moments_muB": {"joined": 0.0, "parted between the materials": 5.1, "parted within the wire": 1.5}, "with_more_or_fewer_of_the_wires_atoms": {"about": "These are on the relaxations' mesh, with atoms taken from or given to bulk TiSi2. The search's slabs have only about 8 Å of the wire, with a free face, and could slide and rebuild. They're from before the exchanges, which were tried only on the chosen form.", "lowest_slab_found_by_atoms_added_eV": {"-3": 0.0, "0": 0.8, "+3": 1.84, "+12": 0.76}}}, "structure": {"about": "The superlattice's repeat, relaxed in r²SCAN, in Å. The interface is at z = 12.57, with the wire below it, and x is the wire's [110].", "cell": [[9.515, 0.0, 0.0], [4.715, 8.265, 0.0], [1.303, 1.547, 25.13]], "atoms": ["Ti 10.833 3.181 0.841", "Si 3.638 1.792 0.891", "Ti 8.417 7.314 0.937", "Si 3.725 4.579 0.943", "Ti 6.068 3.189 0.948", "Si 1.388 0.450 0.952", "Si 8.485 4.580 0.959", "Si 6.007 5.929 0.981", "Si 10.783 5.921 0.990", "Si 6.093 0.440 0.995", "Si 8.437 1.786 0.999", "Ti 13.192 7.311 1.088", "Si 1.278 1.809 3.065", "Si 10.859 4.539 3.069", "Si 3.736 0.464 3.071", "Ti 3.692 3.172 3.075", "Si 8.393 5.937 3.097", "Si 6.033 1.798 3.097", "Si 6.091 4.576 3.105", "Ti 6.038 7.325 3.106", "Ti 8.438 3.196 3.109", "Ti 10.809 7.308 3.117", "Si 3.646 5.884 3.137", "Si 8.486 0.459 3.145", "Ti 9.625 5.236 5.206", "Si 9.567 7.996 5.212", "Si 2.455 3.836 5.219", "Ti 2.503 1.122 5.220", "Si 9.670 2.495 5.225", "Si 4.911 2.531 5.227", "Ti 7.258 1.130 5.228", "Si 12.024 6.628 5.233", "Si 7.269 6.646 5.234", "Si 7.218 3.870 5.236", "Ti 4.869 5.243 5.249", "Si 4.823 7.986 5.249", "Si 9.610 6.632 7.318", "Si 11.986 7.995 7.332", "Ti 4.824 1.130 7.346", "Si 9.625 3.866 7.357", "Ti 12.055 5.225 7.361", "Si 7.252 2.500 7.364", "Si 7.189 7.988 7.375", "Si 2.553 2.535 7.381", "Ti 7.226 5.265 7.386", "Si 4.808 3.824 7.387", "Ti 9.646 1.106 7.387", "Si 4.878 6.647 7.392", "Si 10.769 8.732 9.334", "Si 10.819 5.899 9.339", "Si 8.537 4.608 9.466", "Si 8.335 1.767 9.467", "Ti 6.144 3.322 9.532", "Ti 8.422 7.297 9.537", "Ti 10.723 3.069 9.548", "Ti 13.160 7.340 9.553", "Si 6.020 6.053 9.558", "Si 6.054 8.590 9.566", "Si 3.584 1.801 9.658", "Si 3.752 4.507 9.739", "Ti 11.759 8.845 11.541", "Ti 9.842 5.823 11.547", "Si 7.285 5.561 11.555", "Si 9.610 0.827 11.563", "Ti 8.420 3.180 11.569", "Si 9.076 8.710 11.672", "Si 12.554 5.949 11.689", "Si 11.400 3.767 11.774", "Si 5.529 2.608 11.781", "N 6.795 5.927 13.352", "N 5.286 8.714 13.360", "N 8.443 8.712 13.423", "N 3.651 5.941 13.437", "N 5.253 3.151 13.490", "N 2.113 3.226 13.494", "N 8.456 3.176 13.625", "N 11.651 8.655 13.638", "N 9.966 5.969 13.661", "Al 6.845 7.768 13.906", "Al 5.236 5.013 13.954", "Al 13.230 7.778 14.032", "Al 8.410 5.009 14.033", "Al 3.666 2.261 14.036", "Al 10.032 2.261 14.038", "Al 6.907 2.215 14.072", "Al 10.052 7.780 14.073", "Al 11.554 5.074 14.089", "N 6.832 7.773 15.846", "N 5.253 5.014 15.873", "N 3.676 2.261 15.925", "N 13.221 7.769 15.936", "N 10.047 2.245 15.936", "N 8.394 5.018 15.952", "N 6.857 2.261 15.969", "N 11.609 5.024 15.971", "N 10.001 7.801 15.974", "Al 9.985 5.953 16.457", "Al 6.831 5.949 16.464", "Al 5.279 3.178 16.473", "Al 8.404 8.683 16.480", "Al 3.687 5.948 16.486", "Al 8.441 3.179 16.490", "Al 2.092 3.179 16.495", "Al 11.608 8.693 16.497", "Al 5.266 8.687 16.514", "N 9.999 5.949 18.359", "N 6.836 5.958 18.362", "N 5.280 3.180 18.369", "N 13.194 5.958 18.374", "N 8.398 8.684 18.375", "N 11.600 3.177 18.380", "N 8.447 3.175 18.420", "N 11.605 8.695 18.429", "N 14.760 8.698 18.431", "Al 11.591 5.030 18.866", "Al 5.261 5.023 18.893", "Al 3.683 2.259 18.893", "Al 8.426 5.028 18.920", "Al 9.998 7.773 18.932", "Al 6.828 7.773 18.979", "Al 6.858 2.267 18.989", "Al 10.033 2.268 19.005", "Al 13.180 7.770 19.013", "N 11.582 5.033 20.733", "N 5.257 5.020 20.749", "N 3.676 2.253 20.753", "N 8.428 5.037 20.828", "N 9.986 7.765 20.846", "N 6.824 7.767 20.883", "N 10.032 2.282 20.958", "N 6.841 2.275 20.965", "N 13.161 7.754 20.977", "Al 10.040 5.924 21.361", "Al 11.701 3.245 21.384", "Al 13.188 5.826 21.388", "Al 5.184 3.232 21.401", "Al 6.824 5.908 21.403", "Al 8.422 8.720 21.412", "Al 8.440 3.239 21.493", "Al 11.546 8.679 21.510", "Al 14.779 8.690 21.547", "Si 3.765 4.089 23.588", "Si 8.463 9.466 23.870", "Si 6.241 5.480 23.874", "Si 10.752 5.456 23.879", "Ti 6.246 2.646 23.952", "Si 8.569 3.918 23.984", "Si 11.073 8.272 23.987", "Ti 13.298 6.858 23.999", "Ti 10.914 2.659 24.007", "Ti 8.534 6.824 24.014", "Si 6.066 8.249 24.015", "Si 13.356 9.537 24.123"]}, "notes_on_the_results": {"doubts": ["The searches didn't all end on one form, so a lower one may have been missed."]}, "run_times": ["search for the interface's forms with the learned potentials PET-MAD-XS and PET-MAD, 3 runs (120 atoms): 469 to 1,321 s each on 16 vCPUs (AMD EPYC, Intel Xeon).", "r²SCAN relaxation of a bulk crystal, in our DFT code, 2 runs (4 to 24 atoms): 11 to 127 s each on 8 vCPUs (AMD EPYC).", "r²SCAN relaxation, in our DFT code, 5 runs (114 to 123 atoms): 85 to 190 s each on 16 vCPUs (AMD EPYC).", "r²SCAN relaxation, in our DFT code, 15 runs (117 to 153 atoms): 9 to 18 s each on one H200.", "anneals by molecular dynamics, and relaxations with a learned potential, and not DFT, 5 runs (117 to 132 atoms): 380 to 411 s each on one shared H100.", "r²SCAN relaxation, in our DFT code, 21 runs (129 to 300 atoms): 10 to 58 s each on one H100.", "r²SCAN single point, in our DFT code, 2 runs (117 atoms): 9 to 13 s each on one H200.", "search for the second interface's translation with the learned potential PET-MAD (153 atoms): 159 s on 8 vCPUs (AMD EPYC).", "search for rearranged first layers with the learned potential PET-MAD, 2 runs (153 atoms): 118 to 246 s each on 16 vCPUs (Intel Xeon).", "search for exchanges of unlike atoms with the learned potential PET-MAD, 2 runs (153 atoms): 199 to 204 s each on 16 vCPUs (AMD EPYC).", "r²SCAN single point, in our DFT code, 9 runs (153 to 156 atoms): 11 to 161 s each on one H100.", "r²SCAN+rVV10 relaxation of a bulk crystal, in our DFT code (24 atoms): 160 s on 8 vCPUs (AMD EPYC).", "r²SCAN+rVV10 single point, in our DFT code, 4 runs (153 to 156 atoms): 40 to 137 s each on one H100.", "PBEsol relaxation of a bulk crystal, in our DFT code (24 atoms): 114 s on 8 vCPUs (AMD EPYC).", "PBEsol single point, in our DFT code, 4 runs (153 to 156 atoms): 29 to 75 s each on one H100.", "RPBE relaxation of a bulk crystal, in our DFT code (24 atoms): 131 s on 8 vCPUs (AMD EPYC).", "RPBE single point, in our DFT code, 4 runs (153 to 156 atoms): 25 to 97 s each on one H100.", "r²SCAN relaxation, in our DFT code (156 atoms): 555 s on 32 vCPUs (Intel Xeon)."]}